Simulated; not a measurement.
{"series": "Thermal ALD from Ru(dmpd)2 and NH3", "what_changes": "the film or its face", "about": "These values are gathered from the members' own records, and the series may have further members that aren't given here. A pair of members is compared in the methods that have both. The methods disagree on it if two put it in opposite orders, each by more than any stated margin, and it's otherwise too close to tell if one is within that margin. Signs are counted likewise. A percentage is null where the mean size is within the margin. Agreement between methods doesn't show that they're right.", "quantities": [{"quantity": "the lowest temperature at which the film grows, limited or not, in K", "methods_and_checks": ["Our own mean-field simulations of thermal ALD on one face of the film, every 25 °C from 50 to 650 °C, with rate constants from plane-wave DFT: rev-vdW-DF2's structures and vibrations, and each functional's single points. Doses are 10 Pa of the precursor for 2 s and 100 Pa of each co-reactant for 10 s. optB88-vdW is close kin to rev-vdW-DF2, and RPBE has no dispersion, which can give a molecule a false barrier to landing. The model has only the film's own surface and buries free carbon only where a quantity says so, so it can miss the decomposition that ends a real window. It assumes that by-products never return, so that an uphill cycle can run, that a dose of Si or B limits itself, and that just one layer of a compound film can react in a cycle, and mixes freely. It also assumes that H and a co-reactant's own species don't crowd the precursor's, though in DFT's layers they do. Many windows rest on that, so a note gives rev-vdW-DF2's value with shared crowding where it differs. Each cycle has its own list of steps, whose choice can change a carbon-bearing precursor's growth hundreds of times, and decide whether there is any. A full layer can jam, since a step's products need their whole size in it, which can give a false lack of growth. Growth can be very sensitive to those sizes: making one residue 7% smaller cut one cycle's a hundredfold, and giving fragments that differ only in H their own sizes, in place of one, moved some onsets by over 200 K, in several functionals alike. Growth counts as the film's where it's near its composition, the precursor doesn't go on depositing with its residues, and no one foreign solid stays favoured, with over one atom a nm² of its foreign elements on the face, through all the doses (in unlimited growth, the precursor's) of the last cycle, or of most of the last ones where they swing. One usually is after some dose, so a real film may be impure. Growth doesn't count as self-limited where a longer dose of the precursor, or of a co-reactant with Al or Zn, was found to raise the deposit steeply, to several layers. All four functionals put every checked deposition from a halide, a carbonyl or RuO4 too far uphill, by about half of its enthalpy's mean size, so a lack of growth, or etching, may be false even where they agree. This model missed our pass mark against published processes (70% of each outcome right, and temperatures within 50 K, better than guessing their median and 75% in order). So did an earlier version, whose cases guided its changes. It ran at its own doses, on flat faces, and is fitted to no case, but wasn't built blind to any. Growth counted, self-limited or not, at any temperature that the paper tried, unless one foreign solid stayed favoured. The figures are rev-vdW-DF2's. Its new cases are too few for a pass. Of 6 processes that grew the metal, it grew it in 3, but all of those are just old cases with one more dose. In 6 that grew an oxide or a nitride, it grew no metal, but nothing else either. For 7 precursors, its temperatures of decomposition were a mean 219 K from the published ones (42% of the absolute temperature; +162 K with its sign), or 120 K (23%; +40 K) if their carbon can become graphite, against 85 K for guessing their median. Many of the published ones are only upper bounds, and one is disputed. On the old cases, which are no test of the changes, it grew the metal in 19 of the 24 that did (RPBE in 4, and rev-vdW-DF2 in 2 if every adsorbate crowds every other), and wrongly in 3 of the 11 that didn't. It was off by 78 K (16%; +58 K) in 18 lowest reported temperatures of growth, against 47 K for guessing, and by 267 K (50%; +255 K) in 8 of decomposition, or 126 K (24%; +37 K) with graphite, against 86 K. Temperatures outside 50 to 650 °C count as those ends, and without graphite 9 of the 15 precursors didn't decompose below 650 °C. Most of the processes that grew the metal burn the ligands of Ru, Rh or Ir, and none confirms the model's growth from a chloride, or of a silicide or an aluminide. The model also missed our pass mark on published processes for Co, Cu, Ni, Pt, W and four nitrides, with no silicide or aluminide among them. They were listed beforehand, but the model was then changed after runs on closely related cycles, and a few weren't calculated. In rev-vdW-DF2 it grew the metal in 13 of 15 that did (7 if every adsorbate crowds every other, and 4 in RPBE), though two of those were only a Cu precursor's own decomposition. The count stayed at 13 until more of nitrogen's steps were added, which made it 14, but that came after these results had been seen, so the gain is no test. It grew the metal in just 2 of 12 more that had been set aside as poorer tests. It grew a conducting nitride in 2 of 10 that did, and only from 450 °C. Of 28 that gave an oxide, another nitride or nothing, it wrongly grew the conductor in 11 (4 with that crowding), and nothing in 14. With O₂ or O₃ as the only co-reactant, all 12 processes of Co, Cu, Ni and W really gave oxides, but it gave the metal in 7. It was off by a mean 122 K (23% of the absolute temperature; +89 K with its sign) in 11 lowest reported temperatures of growth, most of all on the nitrides, against 79 K for guessing their median. In 11 temperatures of decomposition, many only bounds and none on Cu or Ni, it was off by 264 K (51%; +264 K), or 135 K (26%; +84 K) with graphite, against 66 K. Those figures count as 650 °C the 2 that didn't grow below that, and the 7 that didn't decompose (1 with graphite)."], "members": [{"member": "Ru(0001)", "note": "None up to 923 K in RPBE. With shared crowding, 898 K. The cycles already deposit from 623 K in rev-vdW-DF2 (solid C), 673 K in r²SCAN+rVV10 (solid C) and 623 K in optB88-vdW (solid C), and only the favouring of that solid keeps this from counting. How much of it would form wasn't calculated. At 400 °C rev-vdW-DF2 favours solid C after Ru(dmpd)2, by 1.06 eV an atom. The model keeps such atoms on top, for another dose to remove, so a real film may be less pure, or that solid. The precursor's carbon has no sink in the model's main runs, so any that stays shuts the face, and limits the growth by assumption. A lack of deposition by the precursor alone, or a window's upper end, is therefore no sign that it's stable. In the other limit, if its carbon can also become graphite with no barrier, which may be too easy, the precursor alone first goes on depositing at 200 °C in rev-vdW-DF2. Only bare C atoms and chains become graphite, so any other fragments can jam the face, and delay that by over 100 K. At 350 °C in rev-vdW-DF2; 400 °C in r²SCAN+rVV10 the cycles don't settle, but swing, and their mean is given. Such swings need the model's uniform layer, and may not be real.", "rev-vdW-DF2": 673.0, "r²SCAN+rVV10": 698.0, "optB88-vdW": 673.0}, {"member": "Ru(10-11)", "note": "None up to 923 K in RPBE. With shared crowding, 723 K. The cycles already deposit from 548 K in rev-vdW-DF2 (solid C), 573 K in r²SCAN+rVV10 (solid C) and 573 K in optB88-vdW (solid C), and only the favouring of that solid keeps this from counting. How much of it would form wasn't calculated. At 375 °C rev-vdW-DF2 favours solid C after Ru(dmpd)2, by 0.70 eV an atom. The model keeps such atoms on top, for another dose to remove, so a real film may be less pure, or that solid. The precursor's carbon has no sink in the model's main runs, so any that stays shuts the face, and limits the growth by assumption. A lack of deposition by the precursor alone, or a window's upper end, is therefore no sign that it's stable. In the other limit, if its carbon can also become graphite with no barrier, which may be too easy, the precursor alone first goes on depositing at 125 °C in rev-vdW-DF2. Only bare C atoms and chains become graphite, so any other fragments can jam the face, and delay that by over 100 K.", "rev-vdW-DF2": 598.0, "r²SCAN+rVV10": 648.0, "optB88-vdW": 648.0}, {"member": "Ru(10-15)", "note": "With shared crowding, 898 K. The cycles already deposit from 748 K in rev-vdW-DF2 (solid C) and 323 K in optB88-vdW (solid C), and only the favouring of that solid keeps this from counting. How much of it would form wasn't calculated. In the model all sites are alike, and each fragment and top has the best place that was found, so on this face every site can act as the step's edge, and the terraces have no paths of their own. As the precursor lands, a ligand already lets go of much of its hold on the metal, so its binding includes that, and its first barriers aren't those of the whole molecule. Whether a search finds such a form is partly chance, and can make similar precursors' binding differ by over 2 eV. The precursor's carbon has no sink in the model's main runs, so any that stays shuts the face, and limits the growth by assumption. A lack of deposition by the precursor alone, or a window's upper end, is therefore no sign that it's stable. In the other limit, if its carbon can also become graphite with no barrier, which may be too easy, the precursor alone first goes on depositing at 175 °C in rev-vdW-DF2. Only bare C atoms and chains become graphite, so any other fragments can jam the face, and delay that by over 100 K. ", "rev-vdW-DF2": 773.0, "r²SCAN+rVV10": 773.0, "optB88-vdW": 748.0, "RPBE": 698.0}], "agreement": {"margin": 25.0, "all methods but RPBE": {"on_each_member's_sign": {"agree": 3, "disagree": 0}, "on_each_pair's_order": {"agree": 2, "disagree": 0, "too_close_to_tell": 1}}, "all methods": {"on_each_member's_sign": {"agree": 3, "disagree": 0}, "on_each_pair's_order": {"agree": 2, "disagree": 0, "too_close_to_tell": 1}}, "r²SCAN+rVV10 against rev-vdW-DF2": {"on_each_member's_sign": {"agree": 3, "disagree": 0}, "on_each_pair's_order": {"agree": 3, "disagree": 0}, "mean_difference": 25.0, "mean_absolute_difference_as_percent_of_the_mean_size": 3.7, "mean_absolute_difference_in_changes_between_members_as_percent_of_their_mean_size": 28.6}, "optB88-vdW against rev-vdW-DF2": {"on_each_member's_sign": {"agree": 3, "disagree": 0}, "on_each_pair's_order": {"agree": 2, "disagree": 0, "too_close_to_tell": 1}, "mean_difference": 8.33, "mean_absolute_difference_as_percent_of_the_mean_size": 3.7, "mean_absolute_difference_in_changes_between_members_as_percent_of_their_mean_size": 42.9}}}, {"quantity": "the lowest temperature at which one dose of the precursor by itself leaves a C atom a nm² in broken ligands, in K", "methods_and_checks": ["Our own mean-field simulations of thermal ALD on one face of the film, every 25 °C from 50 to 650 °C, with rate constants from plane-wave DFT: rev-vdW-DF2's structures and vibrations, and each functional's single points. Doses are 10 Pa of the precursor for 2 s and 100 Pa of each co-reactant for 10 s. optB88-vdW is close kin to rev-vdW-DF2, and RPBE has no dispersion, which can give a molecule a false barrier to landing. The model has only the film's own surface and buries free carbon only where a quantity says so, so it can miss the decomposition that ends a real window. It assumes that by-products never return, so that an uphill cycle can run, that a dose of Si or B limits itself, and that just one layer of a compound film can react in a cycle, and mixes freely. It also assumes that H and a co-reactant's own species don't crowd the precursor's, though in DFT's layers they do. Many windows rest on that, so a note gives rev-vdW-DF2's value with shared crowding where it differs. Each cycle has its own list of steps, whose choice can change a carbon-bearing precursor's growth hundreds of times, and decide whether there is any. A full layer can jam, since a step's products need their whole size in it, which can give a false lack of growth. Growth can be very sensitive to those sizes: making one residue 7% smaller cut one cycle's a hundredfold, and giving fragments that differ only in H their own sizes, in place of one, moved some onsets by over 200 K, in several functionals alike. Growth counts as the film's where it's near its composition, the precursor doesn't go on depositing with its residues, and no one foreign solid stays favoured, with over one atom a nm² of its foreign elements on the face, through all the doses (in unlimited growth, the precursor's) of the last cycle, or of most of the last ones where they swing. One usually is after some dose, so a real film may be impure. Growth doesn't count as self-limited where a longer dose of the precursor, or of a co-reactant with Al or Zn, was found to raise the deposit steeply, to several layers. All four functionals put every checked deposition from a halide, a carbonyl or RuO4 too far uphill, by about half of its enthalpy's mean size, so a lack of growth, or etching, may be false even where they agree. This model missed our pass mark against published processes (70% of each outcome right, and temperatures within 50 K, better than guessing their median and 75% in order). So did an earlier version, whose cases guided its changes. It ran at its own doses, on flat faces, and is fitted to no case, but wasn't built blind to any. Growth counted, self-limited or not, at any temperature that the paper tried, unless one foreign solid stayed favoured. The figures are rev-vdW-DF2's. Its new cases are too few for a pass. Of 6 processes that grew the metal, it grew it in 3, but all of those are just old cases with one more dose. In 6 that grew an oxide or a nitride, it grew no metal, but nothing else either. For 7 precursors, its temperatures of decomposition were a mean 219 K from the published ones (42% of the absolute temperature; +162 K with its sign), or 120 K (23%; +40 K) if their carbon can become graphite, against 85 K for guessing their median. Many of the published ones are only upper bounds, and one is disputed. On the old cases, which are no test of the changes, it grew the metal in 19 of the 24 that did (RPBE in 4, and rev-vdW-DF2 in 2 if every adsorbate crowds every other), and wrongly in 3 of the 11 that didn't. It was off by 78 K (16%; +58 K) in 18 lowest reported temperatures of growth, against 47 K for guessing, and by 267 K (50%; +255 K) in 8 of decomposition, or 126 K (24%; +37 K) with graphite, against 86 K. Temperatures outside 50 to 650 °C count as those ends, and without graphite 9 of the 15 precursors didn't decompose below 650 °C. Most of the processes that grew the metal burn the ligands of Ru, Rh or Ir, and none confirms the model's growth from a chloride, or of a silicide or an aluminide. The model also missed our pass mark on published processes for Co, Cu, Ni, Pt, W and four nitrides, with no silicide or aluminide among them. They were listed beforehand, but the model was then changed after runs on closely related cycles, and a few weren't calculated. In rev-vdW-DF2 it grew the metal in 13 of 15 that did (7 if every adsorbate crowds every other, and 4 in RPBE), though two of those were only a Cu precursor's own decomposition. The count stayed at 13 until more of nitrogen's steps were added, which made it 14, but that came after these results had been seen, so the gain is no test. It grew the metal in just 2 of 12 more that had been set aside as poorer tests. It grew a conducting nitride in 2 of 10 that did, and only from 450 °C. Of 28 that gave an oxide, another nitride or nothing, it wrongly grew the conductor in 11 (4 with that crowding), and nothing in 14. With O₂ or O₃ as the only co-reactant, all 12 processes of Co, Cu, Ni and W really gave oxides, but it gave the metal in 7. It was off by a mean 122 K (23% of the absolute temperature; +89 K with its sign) in 11 lowest reported temperatures of growth, most of all on the nitrides, against 79 K for guessing their median. In 11 temperatures of decomposition, many only bounds and none on Cu or Ni, it was off by 264 K (51%; +264 K), or 135 K (26%; +84 K) with graphite, against 66 K. Those figures count as 650 °C the 2 that didn't grow below that, and the 7 that didn't decompose (1 with graphite)."], "members": [{"member": "Ru(0001)", "note": "None up to 923 K in RPBE. Perhaps lower in rev-vdW-DF2, r²SCAN+rVV10 and optB88-vdW. The precursor's carbon has no sink in the model's main runs, so any that stays shuts the face, and limits the growth by assumption. A lack of deposition by the precursor alone, or a window's upper end, is therefore no sign that it's stable. In the other limit, if its carbon can also become graphite with no barrier, which may be too easy, the precursor alone first goes on depositing at 200 °C in rev-vdW-DF2. Only bare C atoms and chains become graphite, so any other fragments can jam the face, and delay that by over 100 K.", "rev-vdW-DF2": 323.0, "r²SCAN+rVV10": 323.0, "optB88-vdW": 323.0}, {"member": "Ru(10-11)", "note": "None up to 923 K in RPBE. Perhaps lower in rev-vdW-DF2, r²SCAN+rVV10 and optB88-vdW. The precursor's carbon has no sink in the model's main runs, so any that stays shuts the face, and limits the growth by assumption. A lack of deposition by the precursor alone, or a window's upper end, is therefore no sign that it's stable. In the other limit, if its carbon can also become graphite with no barrier, which may be too easy, the precursor alone first goes on depositing at 125 °C in rev-vdW-DF2. Only bare C atoms and chains become graphite, so any other fragments can jam the face, and delay that by over 100 K.", "rev-vdW-DF2": 323.0, "r²SCAN+rVV10": 323.0, "optB88-vdW": 323.0}, {"member": "Ru(10-15)", "note": "Perhaps lower in rev-vdW-DF2, r²SCAN+rVV10, optB88-vdW and RPBE. In the model all sites are alike, and each fragment and top has the best place that was found, so on this face every site can act as the step's edge, and the terraces have no paths of their own. As the precursor lands, a ligand already lets go of much of its hold on the metal, so its binding includes that, and its first barriers aren't those of the whole molecule. Whether a search finds such a form is partly chance, and can make similar precursors' binding differ by over 2 eV. The precursor's carbon has no sink in the model's main runs, so any that stays shuts the face, and limits the growth by assumption. A lack of deposition by the precursor alone, or a window's upper end, is therefore no sign that it's stable. In the other limit, if its carbon can also become graphite with no barrier, which may be too easy, the precursor alone first goes on depositing at 175 °C in rev-vdW-DF2. Only bare C atoms and chains become graphite, so any other fragments can jam the face, and delay that by over 100 K.", "rev-vdW-DF2": 323.0, "r²SCAN+rVV10": 323.0, "optB88-vdW": 323.0, "RPBE": 323.0}], "agreement": {"margin": 25.0, "all methods but RPBE": {"on_each_member's_sign": {"agree": 3, "disagree": 0}, "on_each_pair's_order": {"agree": 0, "disagree": 0, "too_close_to_tell": 3}}, "all methods": {"on_each_member's_sign": {"agree": 3, "disagree": 0}, "on_each_pair's_order": {"agree": 0, "disagree": 0, "too_close_to_tell": 3}}, "r²SCAN+rVV10 against rev-vdW-DF2": {"on_each_member's_sign": {"agree": 3, "disagree": 0}, "on_each_pair's_order": {"agree": 0, "disagree": 0, "too_close_to_tell": 3}, "mean_difference": 0.0, "mean_absolute_difference_as_percent_of_the_mean_size": 0.0, "mean_absolute_difference_in_changes_between_members_as_percent_of_their_mean_size": null}, "optB88-vdW against rev-vdW-DF2": {"on_each_member's_sign": {"agree": 3, "disagree": 0}, "on_each_pair's_order": {"agree": 0, "disagree": 0, "too_close_to_tell": 3}, "mean_difference": 0.0, "mean_absolute_difference_as_percent_of_the_mean_size": 0.0, "mean_absolute_difference_in_changes_between_members_as_percent_of_their_mean_size": null}}}, {"quantity": "the lowest temperature at which the precursor by itself goes on depositing if its carbon can also become graphite with no barrier, in K", "methods_and_checks": ["Our own mean-field simulations of thermal ALD on one face of the film, every 25 °C from 50 to 650 °C, with rate constants from plane-wave DFT: rev-vdW-DF2's structures and vibrations, and each functional's single points. Doses are 10 Pa of the precursor for 2 s and 100 Pa of each co-reactant for 10 s. optB88-vdW is close kin to rev-vdW-DF2, and RPBE has no dispersion, which can give a molecule a false barrier to landing. The model has only the film's own surface and buries free carbon only where a quantity says so, so it can miss the decomposition that ends a real window. It assumes that by-products never return, so that an uphill cycle can run, that a dose of Si or B limits itself, and that just one layer of a compound film can react in a cycle, and mixes freely. It also assumes that H and a co-reactant's own species don't crowd the precursor's, though in DFT's layers they do. Many windows rest on that, so a note gives rev-vdW-DF2's value with shared crowding where it differs. Each cycle has its own list of steps, whose choice can change a carbon-bearing precursor's growth hundreds of times, and decide whether there is any. A full layer can jam, since a step's products need their whole size in it, which can give a false lack of growth. Growth can be very sensitive to those sizes: making one residue 7% smaller cut one cycle's a hundredfold, and giving fragments that differ only in H their own sizes, in place of one, moved some onsets by over 200 K, in several functionals alike. Growth counts as the film's where it's near its composition, the precursor doesn't go on depositing with its residues, and no one foreign solid stays favoured, with over one atom a nm² of its foreign elements on the face, through all the doses (in unlimited growth, the precursor's) of the last cycle, or of most of the last ones where they swing. One usually is after some dose, so a real film may be impure. Growth doesn't count as self-limited where a longer dose of the precursor, or of a co-reactant with Al or Zn, was found to raise the deposit steeply, to several layers. All four functionals put every checked deposition from a halide, a carbonyl or RuO4 too far uphill, by about half of its enthalpy's mean size, so a lack of growth, or etching, may be false even where they agree. This model missed our pass mark against published processes (70% of each outcome right, and temperatures within 50 K, better than guessing their median and 75% in order). So did an earlier version, whose cases guided its changes. It ran at its own doses, on flat faces, and is fitted to no case, but wasn't built blind to any. Growth counted, self-limited or not, at any temperature that the paper tried, unless one foreign solid stayed favoured. The figures are rev-vdW-DF2's. Its new cases are too few for a pass. Of 6 processes that grew the metal, it grew it in 3, but all of those are just old cases with one more dose. In 6 that grew an oxide or a nitride, it grew no metal, but nothing else either. For 7 precursors, its temperatures of decomposition were a mean 219 K from the published ones (42% of the absolute temperature; +162 K with its sign), or 120 K (23%; +40 K) if their carbon can become graphite, against 85 K for guessing their median. Many of the published ones are only upper bounds, and one is disputed. On the old cases, which are no test of the changes, it grew the metal in 19 of the 24 that did (RPBE in 4, and rev-vdW-DF2 in 2 if every adsorbate crowds every other), and wrongly in 3 of the 11 that didn't. It was off by 78 K (16%; +58 K) in 18 lowest reported temperatures of growth, against 47 K for guessing, and by 267 K (50%; +255 K) in 8 of decomposition, or 126 K (24%; +37 K) with graphite, against 86 K. Temperatures outside 50 to 650 °C count as those ends, and without graphite 9 of the 15 precursors didn't decompose below 650 °C. Most of the processes that grew the metal burn the ligands of Ru, Rh or Ir, and none confirms the model's growth from a chloride, or of a silicide or an aluminide. The model also missed our pass mark on published processes for Co, Cu, Ni, Pt, W and four nitrides, with no silicide or aluminide among them. They were listed beforehand, but the model was then changed after runs on closely related cycles, and a few weren't calculated. In rev-vdW-DF2 it grew the metal in 13 of 15 that did (7 if every adsorbate crowds every other, and 4 in RPBE), though two of those were only a Cu precursor's own decomposition. The count stayed at 13 until more of nitrogen's steps were added, which made it 14, but that came after these results had been seen, so the gain is no test. It grew the metal in just 2 of 12 more that had been set aside as poorer tests. It grew a conducting nitride in 2 of 10 that did, and only from 450 °C. Of 28 that gave an oxide, another nitride or nothing, it wrongly grew the conductor in 11 (4 with that crowding), and nothing in 14. With O₂ or O₃ as the only co-reactant, all 12 processes of Co, Cu, Ni and W really gave oxides, but it gave the metal in 7. It was off by a mean 122 K (23% of the absolute temperature; +89 K with its sign) in 11 lowest reported temperatures of growth, most of all on the nitrides, against 79 K for guessing their median. In 11 temperatures of decomposition, many only bounds and none on Cu or Ni, it was off by 264 K (51%; +264 K), or 135 K (26%; +84 K) with graphite, against 66 K. Those figures count as 650 °C the 2 that didn't grow below that, and the 7 that didn't decompose (1 with graphite)."], "members": [{"member": "Ru(0001)", "note": "No temperature can be given in RPBE. The precursor's carbon has no sink in the model's main runs, so any that stays shuts the face, and limits the growth by assumption. A lack of deposition by the precursor alone, or a window's upper end, is therefore no sign that it's stable. In the other limit, if its carbon can also become graphite with no barrier, which may be too easy, the precursor alone first goes on depositing at 200 °C in rev-vdW-DF2. Only bare C atoms and chains become graphite, so any other fragments can jam the face, and delay that by over 100 K.", "rev-vdW-DF2": 473.0, "r²SCAN+rVV10": 498.0, "optB88-vdW": 473.0}, {"member": "Ru(10-11)", "note": "No temperature can be given in RPBE. With shared crowding, 448 K. The precursor's carbon has no sink in the model's main runs, so any that stays shuts the face, and limits the growth by assumption. A lack of deposition by the precursor alone, or a window's upper end, is therefore no sign that it's stable. In the other limit, if its carbon can also become graphite with no barrier, which may be too easy, the precursor alone first goes on depositing at 125 °C in rev-vdW-DF2. Only bare C atoms and chains become graphite, so any other fragments can jam the face, and delay that by over 100 K.", "rev-vdW-DF2": 398.0, "r²SCAN+rVV10": 423.0, "optB88-vdW": 423.0}, {"member": "Ru(10-15)", "note": "In the model all sites are alike, and each fragment and top has the best place that was found, so on this face every site can act as the step's edge, and the terraces have no paths of their own. As the precursor lands, a ligand already lets go of much of its hold on the metal, so its binding includes that, and its first barriers aren't those of the whole molecule. Whether a search finds such a form is partly chance, and can make similar precursors' binding differ by over 2 eV. The precursor's carbon has no sink in the model's main runs, so any that stays shuts the face, and limits the growth by assumption. A lack of deposition by the precursor alone, or a window's upper end, is therefore no sign that it's stable. In the other limit, if its carbon can also become graphite with no barrier, which may be too easy, the precursor alone first goes on depositing at 175 °C in rev-vdW-DF2. Only bare C atoms and chains become graphite, so any other fragments can jam the face, and delay that by over 100 K.", "rev-vdW-DF2": 448.0, "r²SCAN+rVV10": 498.0, "optB88-vdW": 473.0, "RPBE": 473.0}], "agreement": {"margin": 25.0, "all methods but RPBE": {"on_each_member's_sign": {"agree": 3, "disagree": 0}, "on_each_pair's_order": {"agree": 2, "disagree": 0, "too_close_to_tell": 1}}, "all methods": {"on_each_member's_sign": {"agree": 3, "disagree": 0}, "on_each_pair's_order": {"agree": 2, "disagree": 0, "too_close_to_tell": 1}}, "r²SCAN+rVV10 against rev-vdW-DF2": {"on_each_member's_sign": {"agree": 3, "disagree": 0}, "on_each_pair's_order": {"agree": 2, "disagree": 0, "too_close_to_tell": 1}, "mean_difference": 33.3, "mean_absolute_difference_as_percent_of_the_mean_size": 7.6, "mean_absolute_difference_in_changes_between_members_as_percent_of_their_mean_size": 33.3}, "optB88-vdW against rev-vdW-DF2": {"on_each_member's_sign": {"agree": 3, "disagree": 0}, "on_each_pair's_order": {"agree": 2, "disagree": 0, "too_close_to_tell": 1}, "mean_difference": 16.7, "mean_absolute_difference_as_percent_of_the_mean_size": 3.8, "mean_absolute_difference_in_changes_between_members_as_percent_of_their_mean_size": 33.3}}}, {"quantity": "the width of the film's window of self-limited growth up to 400 °C, in K (25 for each temperature in it)", "methods_and_checks": ["Our own mean-field simulations of thermal ALD on one face of the film, every 25 °C from 50 to 650 °C, with rate constants from plane-wave DFT: rev-vdW-DF2's structures and vibrations, and each functional's single points. Doses are 10 Pa of the precursor for 2 s and 100 Pa of each co-reactant for 10 s. optB88-vdW is close kin to rev-vdW-DF2, and RPBE has no dispersion, which can give a molecule a false barrier to landing. The model has only the film's own surface and buries free carbon only where a quantity says so, so it can miss the decomposition that ends a real window. It assumes that by-products never return, so that an uphill cycle can run, that a dose of Si or B limits itself, and that just one layer of a compound film can react in a cycle, and mixes freely. It also assumes that H and a co-reactant's own species don't crowd the precursor's, though in DFT's layers they do. Many windows rest on that, so a note gives rev-vdW-DF2's value with shared crowding where it differs. Each cycle has its own list of steps, whose choice can change a carbon-bearing precursor's growth hundreds of times, and decide whether there is any. A full layer can jam, since a step's products need their whole size in it, which can give a false lack of growth. Growth can be very sensitive to those sizes: making one residue 7% smaller cut one cycle's a hundredfold, and giving fragments that differ only in H their own sizes, in place of one, moved some onsets by over 200 K, in several functionals alike. Growth counts as the film's where it's near its composition, the precursor doesn't go on depositing with its residues, and no one foreign solid stays favoured, with over one atom a nm² of its foreign elements on the face, through all the doses (in unlimited growth, the precursor's) of the last cycle, or of most of the last ones where they swing. One usually is after some dose, so a real film may be impure. Growth doesn't count as self-limited where a longer dose of the precursor, or of a co-reactant with Al or Zn, was found to raise the deposit steeply, to several layers. All four functionals put every checked deposition from a halide, a carbonyl or RuO4 too far uphill, by about half of its enthalpy's mean size, so a lack of growth, or etching, may be false even where they agree. This model missed our pass mark against published processes (70% of each outcome right, and temperatures within 50 K, better than guessing their median and 75% in order). So did an earlier version, whose cases guided its changes. It ran at its own doses, on flat faces, and is fitted to no case, but wasn't built blind to any. Growth counted, self-limited or not, at any temperature that the paper tried, unless one foreign solid stayed favoured. The figures are rev-vdW-DF2's. Its new cases are too few for a pass. Of 6 processes that grew the metal, it grew it in 3, but all of those are just old cases with one more dose. In 6 that grew an oxide or a nitride, it grew no metal, but nothing else either. For 7 precursors, its temperatures of decomposition were a mean 219 K from the published ones (42% of the absolute temperature; +162 K with its sign), or 120 K (23%; +40 K) if their carbon can become graphite, against 85 K for guessing their median. Many of the published ones are only upper bounds, and one is disputed. On the old cases, which are no test of the changes, it grew the metal in 19 of the 24 that did (RPBE in 4, and rev-vdW-DF2 in 2 if every adsorbate crowds every other), and wrongly in 3 of the 11 that didn't. It was off by 78 K (16%; +58 K) in 18 lowest reported temperatures of growth, against 47 K for guessing, and by 267 K (50%; +255 K) in 8 of decomposition, or 126 K (24%; +37 K) with graphite, against 86 K. Temperatures outside 50 to 650 °C count as those ends, and without graphite 9 of the 15 precursors didn't decompose below 650 °C. Most of the processes that grew the metal burn the ligands of Ru, Rh or Ir, and none confirms the model's growth from a chloride, or of a silicide or an aluminide. The model also missed our pass mark on published processes for Co, Cu, Ni, Pt, W and four nitrides, with no silicide or aluminide among them. They were listed beforehand, but the model was then changed after runs on closely related cycles, and a few weren't calculated. In rev-vdW-DF2 it grew the metal in 13 of 15 that did (7 if every adsorbate crowds every other, and 4 in RPBE), though two of those were only a Cu precursor's own decomposition. The count stayed at 13 until more of nitrogen's steps were added, which made it 14, but that came after these results had been seen, so the gain is no test. It grew the metal in just 2 of 12 more that had been set aside as poorer tests. It grew a conducting nitride in 2 of 10 that did, and only from 450 °C. Of 28 that gave an oxide, another nitride or nothing, it wrongly grew the conductor in 11 (4 with that crowding), and nothing in 14. With O₂ or O₃ as the only co-reactant, all 12 processes of Co, Cu, Ni and W really gave oxides, but it gave the metal in 7. It was off by a mean 122 K (23% of the absolute temperature; +89 K with its sign) in 11 lowest reported temperatures of growth, most of all on the nitrides, against 79 K for guessing their median. In 11 temperatures of decomposition, many only bounds and none on Cu or Ni, it was off by 264 K (51%; +264 K), or 135 K (26%; +84 K) with graphite, against 66 K. Those figures count as 650 °C the 2 that didn't grow below that, and the 7 that didn't decompose (1 with graphite)."], "members": [{"member": "Ru(0001)", "note": "With shared crowding, 0 K. The precursor's own deposition leaves 0 K of rev-vdW-DF2's window if its carbon can also become graphite with no barrier. At 400 °C rev-vdW-DF2 favours solid C after Ru(dmpd)2, by 1.06 eV an atom. The model keeps such atoms on top, for another dose to remove, so a real film may be less pure, or that solid. The precursor's carbon has no sink in the model's main runs, so any that stays shuts the face, and limits the growth by assumption. A lack of deposition by the precursor alone, or a window's upper end, is therefore no sign that it's stable. In the other limit, if its carbon can also become graphite with no barrier, which may be too easy, the precursor alone first goes on depositing at 200 °C in rev-vdW-DF2. Only bare C atoms and chains become graphite, so any other fragments can jam the face, and delay that by over 100 K. At 350 °C in rev-vdW-DF2; 400 °C in r²SCAN+rVV10 the cycles don't settle, but swing, and their mean is given. Such swings need the model's uniform layer, and may not be real.", "rev-vdW-DF2": 25.0, "r²SCAN+rVV10": 0.0, "optB88-vdW": 25.0, "RPBE": 0.0}, {"member": "Ru(10-11)", "note": "With shared crowding, 0 K. The precursor's own deposition leaves 0 K of rev-vdW-DF2's window if its carbon can also become graphite with no barrier. At 375 °C rev-vdW-DF2 favours solid C after Ru(dmpd)2, by 0.70 eV an atom. The model keeps such atoms on top, for another dose to remove, so a real film may be less pure, or that solid. The precursor's carbon has no sink in the model's main runs, so any that stays shuts the face, and limits the growth by assumption. A lack of deposition by the precursor alone, or a window's upper end, is therefore no sign that it's stable. In the other limit, if its carbon can also become graphite with no barrier, which may be too easy, the precursor alone first goes on depositing at 125 °C in rev-vdW-DF2. Only bare C atoms and chains become graphite, so any other fragments can jam the face, and delay that by over 100 K.", "rev-vdW-DF2": 100.0, "r²SCAN+rVV10": 50.0, "optB88-vdW": 50.0, "RPBE": 0.0}, {"member": "Ru(10-15)", "note": "In the model all sites are alike, and each fragment and top has the best place that was found, so on this face every site can act as the step's edge, and the terraces have no paths of their own. As the precursor lands, a ligand already lets go of much of its hold on the metal, so its binding includes that, and its first barriers aren't those of the whole molecule. Whether a search finds such a form is partly chance, and can make similar precursors' binding differ by over 2 eV. The precursor's carbon has no sink in the model's main runs, so any that stays shuts the face, and limits the growth by assumption. A lack of deposition by the precursor alone, or a window's upper end, is therefore no sign that it's stable. In the other limit, if its carbon can also become graphite with no barrier, which may be too easy, the precursor alone first goes on depositing at 175 °C in rev-vdW-DF2. Only bare C atoms and chains become graphite, so any other fragments can jam the face, and delay that by over 100 K. ", "rev-vdW-DF2": 0.0, "r²SCAN+rVV10": 0.0, "optB88-vdW": 0.0, "RPBE": 0.0}], "agreement": {"margin": 25.0, "all methods but RPBE": {"on_each_member's_sign": {"agree": 1, "disagree": 0, "too_close_to_tell": 2}, "on_each_pair's_order": {"agree": 1, "disagree": 0, "too_close_to_tell": 2}}, "all methods": {"on_each_member's_sign": {"agree": 0, "disagree": 0, "too_close_to_tell": 3}, "on_each_pair's_order": {"agree": 0, "disagree": 0, "too_close_to_tell": 3}}, "r²SCAN+rVV10 against rev-vdW-DF2": {"on_each_member's_sign": {"agree": 1, "disagree": 0, "too_close_to_tell": 2}, "on_each_pair's_order": {"agree": 2, "disagree": 0, "too_close_to_tell": 1}, "mean_difference": -25.0, "mean_absolute_difference_as_percent_of_the_mean_size": 60.0, "mean_absolute_difference_in_changes_between_members_as_percent_of_their_mean_size": 50.0}, "optB88-vdW against rev-vdW-DF2": {"on_each_member's_sign": {"agree": 1, "disagree": 0, "too_close_to_tell": 2}, "on_each_pair's_order": {"agree": 1, "disagree": 0, "too_close_to_tell": 2}, "mean_difference": -16.7, "mean_absolute_difference_as_percent_of_the_mean_size": 40.0, "mean_absolute_difference_in_changes_between_members_as_percent_of_their_mean_size": 50.0}, "RPBE against rev-vdW-DF2": {"on_each_member's_sign": {"agree": 0, "disagree": 0, "too_close_to_tell": 3}, "on_each_pair's_order": {"agree": 0, "disagree": 0, "too_close_to_tell": 3}, "mean_difference": -41.7, "mean_absolute_difference_as_percent_of_the_mean_size": 100.0, "mean_absolute_difference_in_changes_between_members_as_percent_of_their_mean_size": 100.0}}}]}